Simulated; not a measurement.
{"material": "Pmmn CuTe(001) on P2₁ Te₂O₅(100)", "family": "metals on semiconductors and insulators", "design": {"substrate": "Te2O5", "film": "CuTe", "fit": 1}, "method": "One abrupt interface between two stoichiometric slabs in vacuum, at 0 K, with the film strained to the substrate. Indices are on the axes of each space group's standard setting. Each crystal was relaxed beforehand in r²SCAN+rVV10 in VASP. The learned potential PET-MAD ranked its faces and endings, and with D3 chose the arrangement, and but for magnetic metals and some other magnets set the film's thinning and inner displacements and each slab's far face, which DFT holds as they are. r²SCAN+rVV10 in our DFT code (PAW, 480 eV, dipole correction) relaxed up to 6 Å on each side of the interface, and the same atoms of each slab alone, for up to three pairs of endings. The values are those of the pair with the highest work of separation less the cost of its two cuts, which is the potential's less what the bare slabs gain in DFT. Band edges are those of the unstrained bulk crystals in HSE06, plus any spin–orbit shift from r²SCAN in VASP, lined up by the atoms' potentials in each slab's middle, and followed to the interface along any field there.", "check_against_measurements": {"summary": "The barriers were compared with published measurements on 249 pairs, whatever face was measured and with a pair's two barriers related by its measured gap, and were 0.45 eV off for electrons and 0.53 for holes (root mean square), with the largest misses on wide gaps. Their differences between two substrates under one metal beat predicting none, though for electrons only narrowly without the gaps of over 5 eV, but those between two metals on one substrate didn't: they were 0.44 eV off against 0.38, though 70% of those measured at 0.2 eV or more had the right sign. The works were compared with those of 62 pairs, mostly from liquid drops on ceramics or glass and then raised by 28% (the median by which the solid metals' calculated surface energies exceed their liquids' measured surface tensions), and were 0.76 J/m² too high on average, most of all on nitrides, SiC and diamond, and their differences were worse than predicting none (1.04 against 0.54 J/m²). The dipole is unchecked. Where two metals' barriers were calculated to differ by 0.65 eV or more, the measured difference was typically a third of that, so a ranking of metals is the calculation's, and may not hold in real contacts. The 25 electron barriers that were calculated at 0.6 eV or less, with 1.5 eV or more for holes, were 0.5 eV too low on average. About a fifth of the library was added after this comparison: most of its magnets, ordered alloys and semimetals, every crystal of over 24 atoms, and those with Pr, Nd or a noble gas. Eleven electron barriers with those metals, seven of them Cr's, were then 0.77 eV off, or 0.43 without Cr on BN, which was 2.2 eV too low. Three more were stopped unfinished.", "properties": {"electron barrier": {"bar": "missed, with an error in a change of substrate of 0.63 eV, against a bar of 0.40 and 1.31 for predicting no change", "least_change_taken_as_resolved": "0.65 eV"}, "hole barrier": {"bar": "missed, with an error in a change of substrate of 0.80 eV, against a bar of 0.40 and 1.71 for predicting no change", "least_change_taken_as_resolved": "0.8 eV"}}, "failed": {"a barrier's change between two metals on one substrate": "an error of 0.44 eV, against a bar of 0.40 and 0.38 for predicting no change", "work of separation": "an error in a change of 1.04 J/m², against a bar of 0.45 and 0.54 for predicting no change"}}, "warnings": ["Nothing tests how far the two crystals would react in time, or whether this interface could be grown. Other faces, endings or oxygen contents can give very different values."], "caution": "Some of these results are doubtful; see the notes after them.", "substrate": {"formula": "Te2O5", "space_group": "P2_1", "lattice_lengths_A": [5.371, 4.681, 7.903], "face": "(100)", "cells_in_the_ending": 1, "outer_planes_before_relaxing": "O, O at 1.0 Å, Te at 1.4 Å, TeO₂ at 2.0 Å", "on_the_relaxed_bare_face": "each element's outermost atom lies at a depth of 0.0 Å for O and 1.7 Å for Te", "hse06_gap_eV": 3.33, "r2scan_rvv10_gap_without_spin_orbit_coupling_eV": 2.56, "spin_orbit_coupling_included": true, "bare_ionisation_energy_eV": 9.52, "bare_electron_affinity_eV": 6.18}, "film": {"formula": "CuTe", "space_group": "Pmmn", "lattice_lengths_A": [3.195, 3.984, 7.101], "face": "(001)", "cells_in_the_ending": 1, "outer_planes_before_relaxing": "Te, Cu at 1.7 Å, Cu at 2.2 Å", "on_the_relaxed_bare_face": "each element's outermost atom lies at a depth of 0.0 Å for Te and 1.7 Å for Cu", "note": "The lattice lengths are the unstrained crystal's, and the bare levels the strained film's.", "bare_work_function_eV": 4.58}, "fit": "6 cells of CuTe(001) on 2 of Te₂O₅(100), with [010] along [001], in 74.0 Å² and 160 atoms; the film is strained by −0.8% and −2.3% in the plane and +1.6% along its normal", "values": {"electron_barrier_eV": 1.76, "hole_barrier_eV": 1.57, "work_of_separation_J_per_m2": 0.45, "shortest_distance_across_A": 1.92, "interface_dipole_eV": -3.37}, "standard_errors": {"work_of_separation_J_per_m2": 0.02, "electron_barrier_eV": 0.06, "hole_barrier_eV": 0.06, "interface_dipole_eV": 0.06, "shortest_distance_across_A": 0.02}, "definitions": {"electron_barrier_eV": "The substrate's conduction edge less the Fermi level.", "hole_barrier_eV": "The Fermi level less the substrate's valence edge.", "work_of_separation_J_per_m2": "The energy to part the interface into two relaxed slabs, with the film still strained.", "shortest_distance_across_A": "The shortest distance between an atom of the substrate and one of the film.", "interface_dipole_eV": "How far joining raises the film's levels against the substrate's, from where a common vacuum level puts them.", "standard_errors": "Rough allowances for tied endings, a field in a slab, charge in r²SCAN's bands or a semimetal's gap on the k-mesh. They aren't statistical, and leave out the method's own error."}, "search": ["the learned potential PET-MAD, with D3's dispersion, relaxed 32 placings of 2 pairs of endings, and has a work of separation of 0.45 J/m² for this one", "Te₂O₅ ends, before relaxing and in one cell of its face, in O, O at 1.0 Å, Te at 1.4 Å, TeO₂ at 2.0 Å", "CuTe ends, before relaxing and in one cell of its face, in Te, Cu at 1.7 Å, Cu at 2.2 Å"], "other_endings": ["in the same DFT with Te₂O₅ ending in O, O at 0.6 Å, Te at 1.1 Å, TeO₂ at 1.7 Å, which ranks 0.05 J/m² behind: electron barrier 1.88 eV, hole barrier 1.45 eV, dipole −3.49 eV and work of separation 0.41 J/m², with a bare ionisation energy of 9.52 eV for Te₂O₅ and Te–O nearest across (its joined cell's furthest atom, of O, moved 1.06 Å; less sure, for a rearranged bare slab and the start of a reaction or of mixing)", "another pair of endings ties with the first, in this ranking or in the potential's alone, so its values could have come first"], "bonding": "shortest distance across 1.92 Å (Te–O, the film's atom first); contacts within 1.17 times their covalent radii and 0.7 Å of both atoms' shortest: Te–O 4.1 per nm² at 1.92–2.03 Å", "structure": {"cell_A": [[0.0, 7.903, 0.0], [-9.362, 0.0, 0.0], [0.0, 0.0, 48.0]], "symbols": "O O Te O Te O O O O Te O Te O O O O Te O Te O O O O Te O Te O O O O Te O Te O O O O Te O Te O O O O Te O Te O O O O Te O Te O O O O Te O Te O O O O Te O Te O O O O Te O Te O O O O Te O Te O O O O Te O Te O O O O Te O Te O O O O Te O Te O O O O Te O Te O O Te Cu Cu Te Te Cu Cu Te Te Cu Cu Te Te Cu Cu Te Te Cu Cu Te Te Cu Cu Te Te Cu Cu Te Te Cu Cu Te Te Cu Cu Te Te Cu Cu Te Te Cu Cu Te Te Cu Cu Te", "substrate_atoms": 112, "positions_from_the_learned_potential_A": [[-2.39, 4.75, 6.97], [-3.87, 2.86, 8.23], [-2.84, 4.41, 8.66], [-1.94, 6.08, 9.2], [-4.74, 1.36, 9.27], [-3.09, 0.47, 9.37], [-1.65, 3.4, 9.8], [-4.06, 5.0, 10.08], [-0.77, 0.09, 10.79], [-2.4, 7.05, 10.79], [-4.22, 2.38, 10.84], [-0.51, 3.95, 11.35], [-1.38, 5.52, 11.81], [-1.6, 2.78, 12.44], [-3.92, 4.25, 12.76], [-3.7, 1.48, 13.44], [-2.85, 3.07, 13.88], [-1.9, 4.66, 14.38], [-4.67, 7.88, 14.46], [-3.03, 6.99, 14.55], [-1.62, 2.07, 15.02], [-3.96, 3.55, 15.41], [-0.69, 6.53, 15.88], [-2.33, 5.64, 15.96], [-4.24, 0.96, 16.05], [-0.5, 2.55, 16.55], [-1.36, 4.14, 16.99], [-1.63, 1.41, 17.61], [-3.97, 2.81, 17.99], [-3.7, 0.08, 18.62], [-2.85, 1.67, 19.06], [-1.9, 3.25, 19.56], [-4.67, 6.48, 19.64], [-3.03, 5.59, 19.73], [-1.62, 0.67, 20.2], [-3.96, 2.15, 20.59], [-0.69, 5.13, 21.06], [-2.33, 4.24, 21.15], [-4.24, 7.46, 21.23], [-0.5, 1.14, 21.73], [-1.36, 2.74, 22.17], [-1.61, 7.88, 22.84], [-3.97, 1.41, 23.19], [-3.66, 6.55, 23.75], [-2.87, 0.25, 24.27], [-1.9, 1.83, 24.76], [-4.74, 5.1, 24.78], [-3.2, 4.01, 24.7], [-1.64, 7.14, 25.48], [-3.99, 0.71, 25.85], [-0.9, 3.88, 26.29], [-2.48, 2.86, 26.3], [-4.11, 5.99, 26.36], [-0.51, 7.69, 26.96], [-1.45, 1.48, 27.35], [-3.69, 7.77, 28.6], [-7.07, 4.75, 6.97], [-8.55, 2.86, 8.23], [-7.52, 4.41, 8.66], [-6.62, 6.08, 9.2], [-0.06, 1.36, 9.27], [-7.77, 0.47, 9.37], [-6.33, 3.4, 9.8], [-8.74, 5.0, 10.08], [-5.45, 0.09, 10.79], [-7.08, 7.05, 10.79], [-8.9, 2.38, 10.84], [-5.19, 3.95, 11.35], [-6.06, 5.52, 11.81], [-6.28, 2.78, 12.44], [-8.61, 4.25, 12.76], [-8.38, 1.48, 13.44], [-7.53, 3.07, 13.88], [-6.58, 4.66, 14.38], [-9.35, 7.88, 14.46], [-7.71, 6.99, 14.55], [-6.3, 2.07, 15.02], [-8.64, 3.55, 15.41], [-5.37, 6.53, 15.88], [-7.01, 5.64, 15.96], [-8.92, 0.96, 16.05], [-5.19, 2.55, 16.55], [-6.04, 4.14, 16.99], [-6.31, 1.41, 17.61], [-8.65, 2.81, 17.99], [-8.38, 0.08, 18.62], [-7.53, 1.67, 19.06], [-6.58, 3.25, 19.56], [-9.35, 6.48, 19.64], [-7.71, 5.59, 19.73], [-6.3, 0.67, 20.2], [-8.64, 2.15, 20.59], [-5.37, 5.13, 21.06], [-7.01, 4.24, 21.15], [-8.92, 7.46, 21.23], [-5.19, 1.14, 21.73], [-6.04, 2.74, 22.17], [-6.3, 7.86, 22.79], [-8.63, 1.42, 23.19], [-8.42, 6.57, 23.77], [-7.51, 0.23, 24.24], [-6.55, 1.81, 24.77], [-0.06, 5.08, 24.81], [-7.87, 4.01, 24.75], [-6.3, 7.11, 25.37], [-8.62, 0.76, 25.85], [-5.55, 3.91, 26.27], [-7.1, 2.84, 26.32], [-8.86, 6.0, 26.38], [-5.2, 7.58, 27.02], [-5.99, 1.5, 27.38], [-8.4, 1.27, 29.03], [-2.03, 7.23, 41.03], [-2.02, 1.3, 39.36], [-0.45, 7.24, 38.79], [-0.47, 1.31, 37.13], [-2.0, 7.19, 34.04], [-2.4, 1.29, 32.52], [-0.47, 7.25, 31.82], [-0.65, 1.32, 30.25], [-2.03, 3.28, 41.03], [-2.02, 5.25, 39.36], [-0.45, 3.29, 38.79], [-0.47, 5.26, 37.13], [-2.0, 3.31, 34.05], [-1.98, 5.29, 32.33], [-0.49, 3.28, 31.81], [-0.44, 5.26, 30.1], [-5.15, 7.23, 41.03], [-5.14, 1.3, 39.36], [-3.57, 7.24, 38.79], [-3.59, 1.31, 37.13], [-5.14, 7.21, 34.01], [-4.96, 1.31, 32.41], [-3.63, 7.2, 31.72], [-3.64, 1.37, 29.83], [-5.15, 3.28, 41.03], [-5.14, 5.25, 39.36], [-3.57, 3.29, 38.79], [-3.59, 5.26, 37.13], [-5.23, 3.29, 34.03], [-5.26, 5.28, 32.33], [-3.62, 3.43, 31.96], [-3.56, 5.15, 30.1], [-8.27, 7.23, 41.03], [-8.26, 1.3, 39.36], [-6.7, 7.24, 38.79], [-6.71, 1.31, 37.13], [-8.25, 7.23, 34.01], [-8.18, 1.31, 32.35], [-6.68, 7.26, 31.75], [-6.67, 1.31, 30.09], [-8.27, 3.28, 41.03], [-8.26, 5.25, 39.36], [-6.7, 3.29, 38.79], [-6.71, 5.26, 37.13], [-8.29, 3.3, 34.0], [-8.23, 5.26, 32.3], [-6.67, 3.26, 31.73], [-6.69, 5.27, 30.05]], "relaxed_positions_A": [[-2.39, 4.75, 6.97], [-3.87, 2.86, 8.23], [-2.84, 4.41, 8.66], [-1.94, 6.08, 9.2], [-4.74, 1.36, 9.27], [-3.09, 0.47, 9.37], [-1.65, 3.4, 9.8], [-4.06, 5.0, 10.08], [-0.77, 0.09, 10.79], [-2.4, 7.05, 10.79], [-4.22, 2.38, 10.84], [-0.51, 3.95, 11.35], [-1.38, 5.52, 11.81], [-1.6, 2.78, 12.44], [-3.92, 4.25, 12.76], [-3.7, 1.48, 13.44], [-2.85, 3.07, 13.88], [-1.9, 4.66, 14.38], [-4.67, 7.88, 14.46], [-3.03, 6.99, 14.55], [-1.62, 2.07, 15.02], [-3.96, 3.55, 15.41], [-0.69, 6.53, 15.88], [-2.33, 5.64, 15.96], [-4.24, 0.96, 16.05], [-0.5, 2.55, 16.55], [-1.36, 4.14, 16.99], [-1.63, 1.41, 17.61], [-3.97, 2.81, 17.99], [-3.7, 0.08, 18.62], [-2.85, 1.67, 19.06], [-1.9, 3.25, 19.56], [-4.67, 6.48, 19.64], [-3.03, 5.59, 19.73], [-1.62, 0.67, 20.2], [-3.96, 2.15, 20.59], [-0.69, 5.13, 21.06], [-2.33, 4.24, 21.15], [-4.24, 7.46, 21.23], [-0.5, 1.14, 21.73], [-1.36, 2.74, 22.17], [-1.62, 7.9, 22.83], [-3.98, 1.41, 23.19], [-3.67, 6.56, 23.77], [-2.88, 0.26, 24.26], [-1.91, 1.82, 24.77], [-4.73, 5.08, 24.77], [-3.16, 4.05, 24.71], [-1.68, 7.16, 25.49], [-4.02, 0.71, 25.82], [-0.85, 3.85, 26.25], [-2.45, 2.89, 26.28], [-4.14, 5.97, 26.35], [-0.52, 7.7, 26.93], [-1.42, 1.5, 27.33], [-3.63, 7.77, 28.43], [-7.07, 4.75, 6.97], [-8.55, 2.86, 8.23], [-7.52, 4.41, 8.66], [-6.62, 6.08, 9.2], [-0.06, 1.36, 9.27], [-7.77, 0.47, 9.37], [-6.33, 3.4, 9.8], [-8.74, 5.0, 10.08], [-5.45, 0.09, 10.79], [-7.08, 7.05, 10.79], [-8.9, 2.38, 10.84], [-5.19, 3.95, 11.35], [-6.06, 5.52, 11.81], [-6.28, 2.78, 12.44], [-8.61, 4.25, 12.76], [-8.38, 1.48, 13.44], [-7.53, 3.07, 13.88], [-6.58, 4.66, 14.38], [-9.35, 7.88, 14.46], [-7.71, 6.99, 14.55], [-6.3, 2.07, 15.02], [-8.64, 3.55, 15.41], [-5.37, 6.53, 15.88], [-7.01, 5.64, 15.96], [-8.92, 0.96, 16.05], [-5.19, 2.55, 16.55], [-6.04, 4.14, 16.99], [-6.31, 1.41, 17.61], [-8.65, 2.81, 17.99], [-8.38, 0.08, 18.62], [-7.53, 1.67, 19.06], [-6.58, 3.25, 19.56], [-9.35, 6.48, 19.64], [-7.71, 5.59, 19.73], [-6.3, 0.67, 20.2], [-8.64, 2.15, 20.59], [-5.37, 5.13, 21.06], [-7.01, 4.24, 21.15], [-8.92, 7.46, 21.23], [-5.19, 1.14, 21.73], [-6.04, 2.74, 22.17], [-6.3, 7.89, 22.79], [-8.64, 1.41, 23.19], [-8.42, 6.59, 23.77], [-7.52, 0.24, 24.24], [-6.55, 1.81, 24.79], [-0.04, 5.08, 24.79], [-7.83, 4.05, 24.74], [-6.33, 7.11, 25.36], [-8.63, 0.75, 25.82], [-5.51, 3.85, 26.24], [-7.1, 2.86, 26.3], [-8.89, 6.0, 26.37], [-5.2, 7.57, 26.97], [-6.05, 1.49, 27.44], [-8.33, 1.59, 29.06], [-2.06, 7.23, 41.07], [-2.05, 1.3, 39.4], [-0.49, 7.24, 38.83], [-0.5, 1.31, 37.17], [-1.97, 7.24, 33.86], [-2.42, 1.39, 32.47], [-0.19, 7.09, 31.69], [-0.55, 1.25, 30.25], [-2.06, 3.28, 41.07], [-2.05, 5.25, 39.4], [-0.49, 3.29, 38.83], [-0.5, 5.26, 37.17], [-2.06, 3.39, 34.01], [-1.94, 5.3, 32.21], [-0.52, 3.22, 31.8], [-0.45, 5.12, 30.01], [-5.18, 7.23, 41.07], [-5.17, 1.3, 39.4], [-3.61, 7.24, 38.83], [-3.62, 1.31, 37.17], [-5.13, 7.22, 33.92], [-4.99, 1.34, 32.44], [-3.64, 7.3, 31.59], [-3.58, 1.3, 29.72], [-5.18, 3.28, 41.07], [-5.17, 5.25, 39.4], [-3.61, 3.29, 38.83], [-3.62, 5.26, 37.17], [-5.25, 3.36, 34.02], [-5.34, 5.32, 32.23], [-3.7, 3.46, 31.92], [-3.59, 5.16, 30.06], [-8.3, 7.23, 41.07], [-8.29, 1.3, 39.4], [-6.73, 7.24, 38.83], [-6.74, 1.31, 37.17], [-8.23, 7.15, 33.98], [-8.18, 1.31, 32.35], [-6.87, 7.2, 31.65], [-6.57, 1.25, 30.0], [-8.3, 3.28, 41.07], [-8.29, 5.25, 39.4], [-6.73, 3.29, 38.83], [-6.74, 5.26, 37.17], [-8.3, 3.23, 34.01], [-8.13, 5.1, 32.26], [-6.5, 3.18, 31.62], [-6.73, 5.18, 29.95]], "largest_force_eV_per_A": 0.044}, "notes_on_the_results": {"known_limit": "Against measurements of liquid metals on crystals with a gap, this method's works of separation did worse than predicting no change. They are those of ideal, clean faces, and can be many times the measured ones, above all on diamond, SiC and nitrides. ", "warnings": ["The joined cell has rearranged, moving an atom of O in Te₂O₅ by 1.8 Å, and another search could end elsewhere.", "The crystals have begun to react or mix, and the values include that. These atoms have lost at least half of their shortest bonds to their own crystal, and are bonded to the other: 1 O of Te₂O₅ (from Te to Te)."]}, "run_times": ["structure search with the learned potential PET-MAD and D3 (160 atoms): 531 s on 16 vCPUs (AMD EPYC).", "r²SCAN+rVV10 potentials and edges of a bulk crystal in our DFT code (14 atoms): 13 s on 16 vCPUs (AMD EPYC).", "HSE06 band edges of a bulk crystal in our DFT code (14 atoms): 17 s on 16 vCPUs (AMD EPYC).", "r²SCAN+rVV10 relaxation of a slab in our DFT code, 5 runs (48 to 160 atoms): 45 to 949 s each on 16 vCPUs (Intel Xeon).", "r²SCAN+rVV10 single point of a slab in our DFT code, 5 runs (48 to 160 atoms): 93 to 754 s each on 16 vCPUs (Intel Xeon)."]}